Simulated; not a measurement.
{"formula": "Y2Ni3Al9", "space_group": "Cmcm", "property": "plasma frequency and Fermi velocity", "method": {"name": "r²SCAN", "program": "The DFT code and BoltzTraP2 26.3.1", "known_error": "In our tests on 28 metals, its plasma frequencies missed the measured ones by 13% in the median and were mostly too high, most of all in the magnets Fe and FeSn, at 1.7 and 2.6 times the measured."}, "notes": ["BoltzTraP2 interpolated the bands from 4125 irreducible k-points. The sums over the Fermi surface are at 300 K, without spin–orbit coupling. The plasma frequency is Drude's, unscreened. All electrons are taken to have one mean free path λ, which isn't calculated. Correlations that make electrons heavier are left out."], "structure": {"cell": {"a": 12.754, "b": 7.467, "c": 9.229}, "sites": [["Y", "8g", 0.16, 0.1689, 0.25], ["Ni", "4a", 0, 0, 0], ["Ni", "8e", 0.329, 0, 0], ["Al", "4c", 0, 0.8726, 0.25], ["Al", "8f", 0, 0.3322, 0.0429], ["Al", "8g", 0.1061, 0.5546, 0.25], ["Al", "16h", 0.1684, 0.1665, 0.5708]], "relaxed_in": "r²SCAN", "starting_structure": "a guess, made by putting other elements into another crystal's structure, and relaxing or resizing it with learned potentials"}, "values": {"plasma_frequency_eV": 2.11, "rms_fermi_velocity_1e5_m_per_s": 2.3, "resistivity_times_mean_free_path_1e-16_ohm_m2": 28.0, "lowest_plasma_frequency_eV": 1.84, "highest_plasma_frequency_eV": 2.48, "resistivity_times_mean_free_path_along_best_axis_1e-16_ohm_m2": 21.2, "resistivity_times_mean_free_path_along_worst_axis_1e-16_ohm_m2": 33.6}, "ground_state": {"method": "r²SCAN", "program": "dft", "energy_above_hull_meV_per_atom": 13, "magnetic_order": "none"}, "notes_on_the_results": {"notes": ["The plasma frequency is 2.48 eV along c, 1.96 along b and 1.84 along a, with a root mean square of 2.11. On their own k-mesh, these sums have 0.51 states per eV and atom at the Fermi level.", "The resistivity times λ is 21.2 × 10⁻¹⁶ Ω m² along c, 33.2 along b and 33.6 along a, with a harmonic mean of 28.0."]}, "run_times": {"this_property": ["r²SCAN single point with band energies, 18 runs (28 atoms, 135 k-points): from 14 s (bands at 40 k-points) to 1.8 min (bands at 515 k-points) on 16 vCPUs, summing to 15 min.", "BoltzTraP2, band interpolation and Boltzmann transport, 5 runs (28 atoms, 9 bands): from 3 s (40 irreducible k-points) to 19 s (1,546 irreducible k-points) on 4 vCPUs (AMD EPYC), summing to 34 s.", "BoltzTraP2, band interpolation and Boltzmann transport (28 atoms, 9 bands, 4,125 irreducible k-points): 53 s on 32 vCPUs (AMD EPYC).", "Together these used 4.6 vCPU-hours."]}}